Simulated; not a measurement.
{"property": "nucleation of a metal on a surface: a small cluster, flat against heaped", "metal": "W", "atoms": 6, "substrate": "Mo(110)", "series": ["W clusters on Mo(110), by the number of atoms", "Clusters of 6 atoms on Mo(110), by the metal", "Clusters of 6 W atoms, by the substrate"], "slab": "The slab was cut from the bulk crystal, and its lowest 48 atoms are held. Its cell has 96 atoms.", "method": "Plane-wave PAW DFT, with a dipole correction, a 3×3 k-mesh and 0.15 eV of Gaussian smearing, from which the energies are extrapolated to none. r²SCAN+rVV10 (cutoff 450 eV) chose the structures. RPBE (420 eV) and PBEsol (420 eV) relaxed those again wherever they give a value, with no wider search. Each of these has its own lattice constant. In the DFT code each final energy had a search for lower electronic states with collinear spins, which doesn't try every magnetic order. There is no spin–orbit, zero-point or thermal term, and no vibrations were calculated. The free atom is in each method's lowest state, which needn't be the real atom's.", "search": "The learned potentials PET-MAD-S v1.6.0 and PET-OMat-S v1.0.0 (with D3) relaxed 200 random, grown and altered starts, and any that split or came within 4.3 Å of its periodic image was dropped. r²SCAN+rVV10 at 450 eV on a 2×2 k-mesh shifted off Γ began to relax 14 of their low structures, and went on with 5, of which 3 had the full settings. A potential also chose some of the relaxations' steps, but every structure here ends on DFT's own forces (at most 0.06 eV/Å, or 0.08 in the other relaxed methods).", "definitions": "A cluster is heaped if an atom sits on top of others, or stands over 1.2 Å above one and clearly further from the slab, so an upright one counts. Any other is called flat, and can be tilted, puckered or even three-dimensional. Either may be a saddle. One under which a bond of the slab has parted counts apart, as reacted. Reactions, alloying and defects weren't searched for. But for their difference, the energies are of the lower of flat and heaped, and a positive binding is a gain.", "known_errors": "This method missed our own marks against measurements. In r²SCAN+rVV10, dimers' binding on metals had a median error of 47% (0.09 eV; always guessing the measured median gives 34%), too strong in 6 of 14, with the right sign in 10 of 11 changes over 0.1 eV. Lone atoms' binding, nearly all on metals, had a median error of 26% (0.53 eV; always guessing the measured median gives 15%), too strong in 21 of 26, with the right sign in 48 of 62 changes over 0.1 eV. Whether the flat cluster of six is the lower gave the observed wetting in 50 of 59 pairs, and wrongly said 'wets' in 9 and 'does not wet' in 0, while guessing that metals alone are wetted gets 50. No nitride, silica or passivated face was among these. A search of twice the effort from another seed, on 25 random pairs of this sort, ended over 0.1 eV lower for 8 of 129 structures and as much higher for 1 (by at most 1.2 eV, or 11% of that one's binding against free atoms). It found 6 forms that the first hadn't, and missed 3. With a denser mesh (and a metal one layer thicker) or a wider sheet, the binding per atom of 12 clusters of four against free atoms moved by at most 0.09 eV (2%). Heaped less flat moved by at most 0.11 eV (10% of its mean size), but for one case whose new search missed the lowest heap, by 2.0 eV.", "energies_eV": {"heaped less flat, for the whole cluster (positive if flat is lower)": {"r²SCAN+rVV10": 2.05, "RPBE": 1.75, "PBEsol": 2.04}, "binding per atom, against lone adatoms": {"r²SCAN+rVV10": 0.71, "RPBE": 0.6, "PBEsol": 0.74}, "binding of the last atom, against a lone adatom": {"r²SCAN+rVV10": 1.36, "RPBE": 1.19, "PBEsol": 1.39}, "energy per atom over the bulk metal": {"r²SCAN+rVV10": 1.14, "RPBE": 0.96, "PBEsol": 1.06}, "binding per atom, against free atoms": {"r²SCAN+rVV10": 7.21, "RPBE": 6.69, "PBEsol": 8.08}, "binding against two clusters, of 4 and 2 atoms": {"r²SCAN+rVV10": 1.42, "RPBE": 1.18, "PBEsol": 1.43}, "binding against two clusters, of 3 and 3 atoms": {"r²SCAN+rVV10": 2.04, "RPBE": 1.64, "PBEsol": 2.01}}, "agreement_on_the_sign": {"heaped less flat, for the whole cluster (positive if flat is lower)": "all 3 methods agree", "binding per atom, against lone adatoms": "all 3 methods agree"}, "structures_in_r²SCAN+rVV10": {"surface_cell_ang": [[10.89, -7.7], [7.26, 10.27]], "flat": {"shape": "planar", "raised_atoms": 0, "distances_between_neighbours_ang": [2.55, 2.55, 2.55, 2.65, 2.65, 2.66, 2.66, 3.01, 3.01], "each_atom's_nearest_in_the_slab_ang": ["Mo 2.56, Mo 2.61", "Mo 2.51, Mo 2.52", "Mo 2.50, Mo 2.59", "Mo 2.56, Mo 2.61", "Mo 2.51, Mo 2.52", "Mo 2.50, Mo 2.59"], "heights_over_the_clean_slab's_highest_atom_but_H_ang": [2.08, 2.07, 2.03, 2.08, 2.07, 2.03], "largest_move_of_a_slab_atom_but_H_ang": 0.13, "bader_charge_e": -0.85, "atoms'_Hirshfeld_moments_muB": [0.0, 0.0, 0.0, 0.0, 0.0, 0.0], "moment_of_the_cell_muB": 0.0, "work_function_eV": 4.26, "binding_within_the_cluster_lifted_off_and_frozen_eV": 18.2, "binding_of_that_frozen_cluster_to_the_slab_eV": 25.05, "distance_to_its_periodic_image_ang": 7.1, "atoms_from_its_middle_ang": ["W -0.44 1.20 0.02", "W -3.09 1.18 0.01", "W -2.23 -1.22 -0.03", "W 0.44 -1.20 0.02", "W 3.09 -1.18 0.01", "W 2.23 1.22 -0.03"], "nearest_slab_atoms_ang": ["Mo -1.36 0.00 -2.04", "Mo 1.35 0.00 -2.04", "Mo 4.12 -0.01 -1.96", "Mo -4.12 0.01 -1.96", "Mo 2.28 -2.56 -1.94", "Mo -2.29 2.56 -1.94", "Mo 3.19 2.55 -2.03", "Mo -3.19 -2.56 -2.03", "Mo 0.45 2.62 -1.98", "Mo -0.45 -2.62 -1.98", "Mo 5.03 -2.59 -2.00", "Mo -5.03 2.59 -2.00"]}, "heaped": {"shape": "three-dimensional", "raised_atoms": 1, "distances_between_neighbours_ang": [2.42, 2.47, 2.47, 2.53, 2.62, 2.68, 2.7, 2.72, 2.77, 2.92, 3.11], "each_atom's_nearest_in_the_slab_ang": ["Mo 2.58, Mo 2.67", "Mo 2.41, Mo 2.61", "Mo 2.63, Mo 2.64, Mo 3.02", "Mo 2.66, Mo 2.79, Mo 3.01", "Mo 2.52, Mo 2.60", "Mo 3.98"], "heights_over_the_clean_slab's_highest_atom_but_H_ang": [2.08, 1.95, 2.11, 2.22, 2.09, 3.98], "largest_move_of_a_slab_atom_but_H_ang": 0.11, "bader_charge_e": -0.37, "atoms'_Hirshfeld_moments_muB": [0.0, 0.0, 0.0, 0.0, 0.0, 0.0], "moment_of_the_cell_muB": 0.0, "work_function_eV": 4.08, "binding_within_the_cluster_lifted_off_and_frozen_eV": 20.3, "binding_of_that_frozen_cluster_to_the_slab_eV": 20.91, "distance_to_its_periodic_image_ang": 8.5, "atoms_from_its_middle_ang": ["W -0.82 -1.91 -0.32", "W -0.22 3.11 -0.46", "W 0.93 0.66 -0.30", "W -1.53 0.68 -0.18", "W 1.71 -1.93 -0.32", "W -0.07 -0.60 1.58"], "nearest_slab_atoms_ang": ["Mo -0.92 1.94 -2.44", "Mo 0.96 -3.27 -2.32", "Mo 0.03 -0.63 -2.40", "Mo 2.77 -0.65 -2.31", "Mo 0.92 4.50 -2.34", "Mo 1.88 2.01 -2.36", "Mo -1.81 -3.23 -2.42", "Mo -2.74 -0.65 -2.31", "Mo -1.77 4.52 -2.32", "Mo 3.66 -3.21 -2.33", "Mo -3.62 1.92 -2.33"]}}, "lone_adatom": {"binding_against_the_free_atom_eV": {"r²SCAN+rVV10": 6.5, "RPBE": 6.09, "PBEsol": 7.34}, "in_r²SCAN+rVV10": {"each_atom's_nearest_in_the_slab_ang": ["Mo 2.40, Mo 2.40, Mo 2.76, Mo 2.76"], "heights_over_the_clean_slab's_highest_atom_but_H_ang": [1.81], "largest_move_of_a_slab_atom_but_H_ang": 0.13, "bader_charge_e": -0.21, "atoms'_Hirshfeld_moments_muB": [0.0], "moment_of_the_cell_muB": 0.0, "work_function_eV": 4.47}}, "free_atom's_unpaired_electrons": {"r²SCAN+rVV10": 6.0, "RPBE": 6.0, "PBEsol": 6.0}, "bulk_metal_cohesive_energy_eV": {"r²SCAN+rVV10": 8.35, "RPBE": 7.65, "PBEsol": 9.14}, "clean_slab_in_r²SCAN+rVV10": {"work_function_eV": 4.75}, "other_runs": "Those of the lone adatom, the clean slab and the other references are in this pair's record of two atoms, and each smaller cluster's in its own.", "run_times": ["search for a cluster's structures on the learned potential PET-MAD-S v1.6.0 (102 atoms): 570 s on 8 vCPUs (AMD EPYC).", "search for a cluster's structures on the learned potential PET-OMat-S v1.0.0 (102 atoms): 277 s on 8 vCPUs (Intel Xeon).", "r²SCAN+rVV10 points of a first look at a cluster (first steps chosen on PET-MAD-S v1.6.0, corrected to them), in the DFT code, 9 runs (102 atoms): 342 to 949 s each on 16 vCPUs (AMD EPYC, Intel Xeon).", "r²SCAN+rVV10 points of a first look at a cluster (first steps chosen on PET-OMat-S v1.0.0, corrected to them), in the DFT code, 5 runs (102 atoms): 347 to 788 s each on 16 vCPUs (AMD EPYC, Intel Xeon).", "r²SCAN+rVV10 points that relax a cluster (first steps chosen on PET-MAD-S v1.6.0, corrected to them), in the DFT code, 3 runs (102 atoms): 110 to 344 s each on 8 vCPUs (AMD EPYC).", "r²SCAN+rVV10 points that relax a cluster (first steps chosen on PET-OMat-S v1.0.0, corrected to them), in the DFT code (102 atoms): 808 s on 16 vCPUs (AMD EPYC).", "r²SCAN+rVV10 points that relax a cluster (first steps chosen on PET-OMat-S v1.0.0, corrected to them), in the DFT code (102 atoms): 699 s on 8 vCPUs (AMD EPYC).", "r²SCAN+rVV10 points that relax a cluster, with the search for lower states (first steps chosen on PET-MAD-S v1.6.0, corrected to them), in the DFT code, 3 runs (102 atoms): 642 to 1,531 s each on 32 vCPUs (AMD EPYC, Intel Xeon).", "RPBE points that relax a cluster, with the search for lower states (first steps chosen on PET-MAD-S v1.6.0, corrected to them), in the DFT code, 2 runs (102 atoms): 250 to 411 s each on 32 vCPUs (AMD EPYC).", "PBEsol points that relax a cluster, with the search for lower states (first steps chosen on PET-MAD-S v1.6.0, corrected to them), in the DFT code, 2 runs (102 atoms): 255 to 328 s each on 32 vCPUs (AMD EPYC).", "r²SCAN+rVV10 single points of a cluster lifted off its slab, with the search for lower states, in the DFT code, 2 runs (6 atoms): 347 to 360 s each on 8 vCPUs (AMD EPYC)."]}